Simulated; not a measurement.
{"material": "I4/mmm NbPd₃(101) on I4₁/amd HfSiO₄(101)", "family": "metals on semiconductors and insulators", "design": {"substrate": "HfSiO4", "film": "NbPd3", "fit": 1}, "method": "One abrupt interface between two stoichiometric slabs in vacuum, at 0 K, with the film strained to the substrate. Indices are on the axes of each space group's standard setting. Each crystal was relaxed beforehand in r²SCAN+rVV10 in VASP. The learned potential PET-MAD ranked its faces and endings, and with D3 chose the arrangement, and but for magnetic metals and some other magnets set the film's thinning and inner displacements and each slab's far face, which DFT holds as they are. r²SCAN+rVV10 in our DFT code (PAW, 480 eV, dipole correction) relaxed up to 6 Å on each side of the interface, and the same atoms of each slab alone, for up to three pairs of endings. The values are those of the pair with the highest work of separation less the cost of its two cuts, which is the potential's less what the bare slabs gain in DFT. Band edges are those of the unstrained bulk crystals in HSE06, plus any spin–orbit shift from r²SCAN in VASP, lined up by the atoms' potentials in each slab's middle, and followed to the interface along any field there.", "check_against_measurements": {"summary": "The barriers were compared with published measurements on 249 pairs, whatever face was measured and with a pair's two barriers related by its measured gap, and were 0.45 eV off for electrons and 0.53 for holes (root mean square), with the largest misses on wide gaps. Their differences between two substrates under one metal beat predicting none, though for electrons only narrowly without the gaps of over 5 eV, but those between two metals on one substrate didn't: they were 0.44 eV off against 0.38, though 70% of those measured at 0.2 eV or more had the right sign. The works were compared with those of 62 pairs, mostly from liquid drops on ceramics or glass and then raised by 28% (the median by which the solid metals' calculated surface energies exceed their liquids' measured surface tensions), and were 0.76 J/m² too high on average, most of all on nitrides, SiC and diamond, and their differences were worse than predicting none (1.04 against 0.54 J/m²). The dipole is unchecked. Where two metals' barriers were calculated to differ by 0.65 eV or more, the measured difference was typically a third of that, so a ranking of metals is the calculation's, and may not hold in real contacts. The 25 electron barriers that were calculated at 0.6 eV or less, with 1.5 eV or more for holes, were 0.5 eV too low on average. About a fifth of the library was added after this comparison: most of its magnets, ordered alloys and semimetals, every crystal of over 24 atoms, and those with Pr, Nd or a noble gas. Eleven electron barriers with those metals, seven of them Cr's, were then 0.77 eV off, or 0.43 without Cr on BN, which was 2.2 eV too low. Three more were stopped unfinished.", "properties": {"electron barrier": {"bar": "missed, with an error in a change of substrate of 0.63 eV, against a bar of 0.40 and 1.31 for predicting no change", "least_change_taken_as_resolved": "0.65 eV"}, "hole barrier": {"bar": "missed, with an error in a change of substrate of 0.80 eV, against a bar of 0.40 and 1.71 for predicting no change", "least_change_taken_as_resolved": "0.8 eV"}}, "failed": {"a barrier's change between two metals on one substrate": "an error of 0.44 eV, against a bar of 0.40 and 0.38 for predicting no change", "work of separation": "an error in a change of 1.04 J/m², against a bar of 0.45 and 0.54 for predicting no change"}}, "known_limit": "Against measurements of liquid metals on crystals with a gap, this method's works of separation did worse than predicting no change. They are those of ideal, clean faces, and can be many times the measured ones, above all on diamond, SiC and nitrides.", "warnings": ["Nothing tests how far the two crystals would react in time, or whether this interface could be grown. Other faces, endings or oxygen contents can give very different values."], "caution": "Some of these results are doubtful; see the notes after them.", "substrate": {"formula": "HfSiO4", "space_group": "I4_1/amd", "lattice_lengths_A": [6.557, 6.557, 5.963], "face": "(101)", "cells_in_the_ending": 1, "outer_planes_before_relaxing": "Hf, O₃ at 0.4 Å, SiO at 1.1 Å, SiO at 2.2 Å", "on_the_relaxed_bare_face": "each element's outermost atom lies at a depth of 0.0 Å for O, 0.2 Å for Hf and 0.8 Å for Si", "hse06_gap_eV": 7.29, "r2scan_rvv10_gap_without_spin_orbit_coupling_eV": 6.06, "spin_orbit_coupling_included": true, "bare_ionisation_energy_eV": 7.26, "bare_electron_affinity_eV": -0.03}, "film": {"formula": "NbPd3", "space_group": "I4/mmm", "lattice_lengths_A": [3.896, 3.896, 7.995], "face": "(101)", "cells_in_the_ending": 1, "outer_planes_before_relaxing": "Nb, Pd at 0.9 Å, Pd at 1.8 Å, Pd at 2.6 Å", "on_the_relaxed_bare_face": "each element's outermost atom lies at a depth of 0.0 Å for Nb and 0.5 Å for Pd", "note": "The lattice lengths are the unstrained crystal's, and the bare levels the strained film's.", "bare_work_function_eV": 3.57}, "fit": "5 cells of NbPd₃(101) on 3 of HfSiO₄(101), with [10-1] along [10-1], in 87.2 Å² and 260 atoms; the film is strained by +1.0% and −0.4% in the plane and −0.2% along its normal", "values": {"electron_barrier_eV": 2.09, "hole_barrier_eV": 5.2, "work_of_separation_J_per_m2": 2.3, "shortest_distance_across_A": 2.09, "interface_dipole_eV": 1.51}, "standard_errors": {}, "definitions": {"electron_barrier_eV": "The substrate's conduction edge less the Fermi level.", "hole_barrier_eV": "The Fermi level less the substrate's valence edge.", "work_of_separation_J_per_m2": "The energy to part the interface into two relaxed slabs, with the film still strained.", "shortest_distance_across_A": "The shortest distance between an atom of the substrate and one of the film.", "interface_dipole_eV": "How far joining raises the film's levels against the substrate's, from where a common vacuum level puts them."}, "search": ["the learned potential PET-MAD, with D3's dispersion, relaxed 48 placings of 3 pairs of endings, and has a work of separation of 2.53 J/m² for this one", "HfSiO₄ ends, before relaxing and in one cell of its face, in Hf, O₃ at 0.4 Å, SiO at 1.1 Å, SiO at 2.2 Å", "NbPd₃ ends, before relaxing and in one cell of its face, in Nb, Pd at 0.9 Å, Pd at 1.8 Å, Pd at 2.6 Å"], "other_endings": ["in the same DFT with NbPd₃ ending in Pd, Nb at 0.9 Å, Pd at 1.8 Å, Pd at 2.6 Å, which ranks 0.39 J/m² behind: electron barrier 3.31 eV, hole barrier 3.98 eV, dipole +1.31 eV and work of separation 1.70 J/m², with a bare work function of 4.58 eV for NbPd₃ and Nb–O nearest across (its joined cell's furthest atom, of Nb, moved 0.79 Å)", "in the same DFT with NbPd₃ ending in Pd, Pd at 0.9 Å, Nb at 1.8 Å, Pd at 2.6 Å, which ranks 0.60 J/m² behind: electron barrier 4.05 eV, hole barrier 3.24 eV, dipole +0.62 eV and work of separation 1.50 J/m², with a bare work function of 4.64 eV for NbPd₃ and Pd–O nearest across (its joined cell's furthest atom, of Hf, moved 0.23 Å)"], "bonding": "shortest distance across 2.09 Å (Nb–O, the film's atom first); contacts within 1.17 times their covalent radii and 0.7 Å of both atoms' shortest: Nb–O 12.6 per nm² at 2.09–2.50 Å, Pd–Hf 8.0 per nm² at 2.58–3.35 Å, Nb–Si 2.3 per nm² at 2.82–2.83 Å", "structure": {"cell_A": [[7.125, 5.271, 0.0], [-9.412, 5.271, 0.0], [0.0, 0.0, 50.4]], "symbols": "Hf O O O O Si Si O O O O Hf Hf O O O O Si Si O O O O Hf Hf O O O O Si Si O O O O Hf Hf O O O O Si Si O O O O Hf Hf O O O O Si Si O O O O Hf Hf O O O O Si Si O O O O Hf Hf O O O O Si Si O O O O Hf Hf O O O O Si Si O O O O Hf Hf O O O O Si Si O O O O Hf Hf O O O O Si Si O O O O Hf Hf O O O O Si Si O O O O Hf Hf O O O O Si Si O O O O Hf Hf O O O O Si Si O O O O Hf Hf O O O O Si Si O O O O Hf Hf O O O O Si Si O O O O Hf Pd Pd Pd Nb Pd Pd Pd Nb Pd Pd Pd Nb Pd Pd Pd Nb Pd Pd Pd Nb Pd Pd Pd Nb Pd Pd Pd Nb Pd Pd Pd Nb Pd Pd Pd Nb Pd Pd Pd Nb Pd Pd Pd Nb Pd Pd Pd Nb Pd Pd Pd Nb Pd Pd Pd Nb Pd Pd Pd Nb Pd Pd Pd Nb Pd Pd Pd Nb Pd Pd Pd Nb Pd Pd Pd Nb Pd Pd Pd Nb", "substrate_atoms": 180, "positions_from_the_learned_potential_A": [[0.6, 8.6, 7.82], [-7.89, 4.77, 7.65], [1.58, 6.87, 7.65], [-1.02, 7.4, 8.11], [-4.96, 4.49, 8.47], [-3.62, 5.48, 8.39], [-0.95, 7.46, 9.69], [0.39, 8.45, 9.84], [-3.5, 5.57, 10.07], [-2.21, 8.04, 10.5], [-0.76, 6.08, 10.5], [-5.21, 4.31, 10.79], [-2.51, 6.3, 11.86], [1.57, 7.81, 12.21], [-7.0, 4.49, 12.21], [-4.25, 5.02, 12.47], [-1.04, 7.39, 12.96], [0.26, 8.35, 12.98], [-4.11, 5.12, 14.09], [-2.8, 6.08, 14.11], [0.4, 8.45, 14.6], [0.1, 5.66, 14.88], [-2.35, 8.98, 14.88], [-1.35, 7.16, 15.19], [-5.72, 3.93, 16.29], [-1.66, 5.42, 16.6], [-3.1, 7.37, 16.6], [-0.35, 7.9, 16.89], [-4.27, 5.0, 17.38], [-2.96, 5.96, 17.4], [-0.21, 8.0, 18.5], [-6.03, 3.7, 18.52], [-2.82, 6.07, 19.01], [-1.51, 8.55, 19.29], [-0.07, 6.6, 19.29], [-4.58, 4.77, 19.6], [-1.82, 6.81, 20.7], [-4.88, 3.03, 21.01], [-6.33, 4.99, 21.01], [-3.57, 5.51, 21.3], [-0.37, 7.89, 21.79], [-6.19, 3.58, 21.81], [-3.43, 5.62, 22.91], [-2.13, 6.58, 22.93], [-6.05, 3.68, 23.42], [0.78, 6.15, 23.72], [-1.69, 9.49, 23.72], [-0.67, 7.66, 23.98], [-5.05, 4.42, 25.09], [-0.93, 5.93, 25.49], [-2.4, 7.91, 25.49], [0.34, 8.41, 25.7], [-3.55, 5.52, 26.12], [-2.26, 6.49, 26.23], [0.46, 8.49, 27.31], [-5.36, 4.19, 27.36], [-2.18, 6.54, 27.87], [-0.87, 9.01, 28.09], [0.56, 7.07, 28.08], [-3.85, 5.3, 28.29], [-4.91, 8.6, 7.82], [3.13, 4.77, 7.65], [-3.93, 6.87, 7.65], [-6.54, 7.4, 8.11], [6.06, 4.49, 8.47], [-9.13, 5.48, 8.39], [2.95, 2.19, 9.69], [4.29, 3.17, 9.84], [0.4, 0.3, 10.07], [1.69, 2.77, 10.5], [-6.28, 6.08, 10.5], [5.82, 4.31, 10.79], [1.39, 1.03, 11.86], [-3.94, 7.81, 12.21], [4.03, 4.49, 12.21], [6.78, 5.02, 12.47], [-6.55, 7.39, 12.96], [4.16, 3.08, 12.98], [6.92, 5.12, 14.09], [1.1, 0.81, 14.11], [4.3, 3.18, 14.6], [-5.41, 5.66, 14.88], [1.55, 3.71, 14.88], [2.55, 1.89, 15.19], [5.31, 3.93, 16.29], [-7.17, 5.42, 16.6], [0.8, 2.1, 16.6], [3.55, 2.63, 16.89], [-2.65, 10.27, 17.38], [0.94, 0.69, 17.4], [3.69, 2.73, 18.5], [5.0, 3.7, 18.52], [1.08, 0.8, 19.01], [2.39, 3.28, 19.29], [-5.58, 6.6, 19.29], [6.45, 4.77, 19.6], [2.08, 1.54, 20.7], [-3.27, 8.31, 21.01], [4.7, 4.99, 21.01], [0.33, 0.24, 21.3], [-5.88, 7.89, 21.79], [4.84, 3.58, 21.81], [0.47, 0.35, 22.91], [1.77, 1.31, 22.93], [4.96, 3.68, 23.43], [-4.73, 6.17, 23.72], [2.22, 4.21, 23.73], [-6.19, 7.64, 24.0], [5.97, 4.43, 25.06], [-6.51, 5.92, 25.44], [1.47, 2.61, 25.56], [-5.12, 8.43, 25.76], [-9.13, 5.47, 26.21], [-7.81, 6.42, 26.27], [-5.12, 8.44, 27.37], [-3.85, 9.38, 27.83], [-7.62, 6.39, 27.9], [3.1, 3.94, 28.14], [-5.05, 6.97, 28.07], [-9.38, 5.26, 28.48], [-1.01, 3.33, 7.82], [-2.38, 4.77, 7.65], [-0.03, 1.6, 7.65], [-2.64, 2.13, 8.11], [0.55, 4.49, 8.47], [1.89, 5.48, 8.39], [-2.56, 2.19, 9.69], [-1.22, 3.17, 9.84], [2.02, 5.57, 10.07], [-3.82, 2.77, 10.5], [4.75, 6.08, 10.5], [0.31, 4.31, 10.79], [3.0, 6.3, 11.86], [-0.04, 2.54, 12.21], [-1.49, 4.49, 12.21], [1.27, 5.02, 12.47], [-2.65, 2.11, 12.96], [-1.35, 3.08, 12.98], [1.41, 5.12, 14.09], [2.71, 6.08, 14.11], [-1.21, 3.18, 14.6], [5.61, 5.66, 14.88], [-3.97, 3.71, 14.88], [-2.96, 1.89, 15.19], [-0.21, 3.93, 16.29], [3.85, 5.42, 16.6], [2.41, 7.37, 16.6], [-1.96, 2.63, 16.89], [1.25, 5.0, 17.38], [2.55, 5.96, 17.4], [-1.82, 2.73, 18.5], [-0.51, 3.7, 18.52], [2.69, 6.07, 19.01], [-3.12, 3.28, 19.29], [-1.68, 1.33, 19.29], [0.94, 4.77, 19.6], [3.69, 6.81, 20.7], [0.63, 3.03, 21.01], [-0.81, 4.99, 21.01], [1.94, 5.51, 21.3], [-1.98, 2.61, 21.79], [-0.68, 3.58, 21.81], [2.08, 5.62, 22.91], [3.38, 6.58, 22.93], [-0.54, 3.67, 23.43], [-0.84, 0.89, 23.73], [-3.29, 4.21, 23.72], [-2.31, 2.39, 24.0], [0.47, 4.42, 25.06], [4.54, 5.92, 25.56], [-4.04, 2.58, 25.44], [-1.24, 3.19, 25.76], [1.88, 5.47, 26.21], [3.18, 6.46, 26.27], [-1.23, 3.18, 27.37], [0.03, 4.12, 27.84], [3.2, 6.66, 27.9], [-2.61, 3.68, 28.07], [-0.84, 1.81, 28.14], [1.6, 5.3, 28.48], [-5.9, 3.8, 42.75], [-3.75, 5.39, 42.0], [-4.0, 2.76, 41.12], [-1.9, 4.31, 40.38], [-4.53, 4.82, 39.38], [2.34, 7.45, 38.54], [-2.67, 3.74, 37.69], [-5.28, 4.26, 36.82], [-3.16, 5.83, 35.94], [-3.43, 3.18, 35.09], [-6.04, 3.69, 34.21], [-3.91, 5.28, 33.34], [-4.18, 2.67, 32.51], [-2.14, 4.11, 31.44], [-4.75, 4.66, 30.72], [-6.46, 6.25, 29.67], [-1.17, 4.85, 42.75], [0.98, 6.44, 42.0], [0.73, 3.81, 41.12], [2.83, 5.37, 40.38], [0.21, 5.87, 39.38], [-0.05, 3.23, 38.54], [2.07, 4.8, 37.69], [-0.55, 5.32, 36.82], [1.58, 6.88, 35.94], [1.3, 4.23, 35.12], [-1.33, 4.76, 34.2], [0.8, 6.34, 33.34], [0.5, 3.65, 32.6], [2.62, 5.69, 31.15], [0.03, 5.58, 30.78], [-1.08, 7.35, 29.52], [3.56, 5.91, 42.75], [-1.41, 2.23, 42.0], [5.46, 4.86, 41.12], [0.44, 1.15, 40.38], [-2.19, 1.65, 39.38], [4.68, 4.29, 38.54], [-0.33, 0.58, 37.69], [4.19, 6.37, 36.82], [-0.82, 2.67, 35.94], [6.03, 5.29, 35.11], [3.38, 5.8, 34.17], [-1.57, 2.11, 33.38], [5.25, 4.69, 32.59], [0.7, 0.83, 31.12], [-1.95, 1.36, 30.85], [-3.74, 2.54, 29.68], [1.17, 1.69, 42.75], [3.32, 3.28, 42.0], [-6.34, 5.92, 41.12], [-4.24, 7.48, 40.38], [2.55, 2.71, 39.38], [-7.12, 5.34, 38.54], [-5.01, 6.91, 37.69], [1.79, 2.15, 36.82], [3.92, 3.72, 35.94], [-5.77, 6.35, 35.08], [1.02, 1.54, 34.17], [3.16, 3.17, 33.38], [-6.48, 5.77, 32.51], [-4.51, 7.31, 31.44], [2.32, 3.02, 30.85], [-0.19, 3.06, 29.99], [-3.51, 8.01, 42.75], [-1.36, 9.61, 42.0], [-1.61, 6.97, 41.12], [0.49, 8.53, 40.38], [-2.13, 9.03, 39.38], [-2.39, 6.4, 38.54], [-0.27, 7.96, 37.69], [-2.89, 8.48, 36.82], [-7.89, 4.77, 35.94], [-1.04, 7.39, 35.05], [-3.65, 7.89, 34.2], [-1.51, 9.47, 33.33], [-1.84, 6.8, 32.4], [0.29, 8.38, 31.49], [-2.47, 8.93, 30.77], [4.48, 4.21, 29.99]], "relaxed_positions_A": [[0.6, 8.6, 7.82], [-7.89, 4.77, 7.65], [1.58, 6.87, 7.65], [-1.02, 7.4, 8.11], [-4.96, 4.49, 8.47], [-3.62, 5.48, 8.39], [-0.95, 7.46, 9.69], [0.39, 8.45, 9.84], [-3.5, 5.57, 10.07], [-2.21, 8.04, 10.5], [-0.76, 6.08, 10.5], [-5.21, 4.31, 10.79], [-2.51, 6.3, 11.86], [1.57, 7.81, 12.21], [-7.0, 4.49, 12.21], [-4.25, 5.02, 12.47], [-1.04, 7.39, 12.96], [0.26, 8.35, 12.98], [-4.11, 5.12, 14.09], [-2.8, 6.08, 14.11], [0.4, 8.45, 14.6], [0.1, 5.66, 14.88], [-2.35, 8.98, 14.88], [-1.35, 7.16, 15.19], [-5.72, 3.93, 16.29], [-1.66, 5.42, 16.6], [-3.1, 7.37, 16.6], [-0.35, 7.9, 16.89], [-4.27, 5.0, 17.38], [-2.96, 5.96, 17.4], [-0.21, 8.0, 18.5], [-6.03, 3.7, 18.52], [-2.82, 6.07, 19.01], [-1.51, 8.55, 19.29], [-0.07, 6.6, 19.29], [-4.58, 4.77, 19.6], [-1.82, 6.81, 20.7], [-4.88, 3.03, 21.01], [-6.33, 4.99, 21.01], [-3.57, 5.51, 21.3], [-0.37, 7.89, 21.79], [-6.19, 3.58, 21.81], [-3.43, 5.62, 22.91], [-2.13, 6.58, 22.93], [-6.05, 3.68, 23.41], [0.77, 6.15, 23.68], [-1.69, 9.48, 23.68], [-0.66, 7.67, 24.02], [-5.04, 4.43, 25.11], [-0.94, 5.94, 25.46], [-2.4, 7.91, 25.45], [0.35, 8.42, 25.69], [-3.56, 5.53, 26.09], [-2.26, 6.48, 26.21], [0.47, 8.5, 27.32], [-5.34, 4.21, 27.32], [-2.17, 6.56, 27.85], [-0.86, 9.04, 28.06], [0.58, 7.07, 28.06], [-3.82, 5.33, 28.34], [-4.91, 8.6, 7.82], [3.13, 4.77, 7.65], [-3.93, 6.87, 7.65], [-6.54, 7.4, 8.11], [6.06, 4.49, 8.47], [-9.13, 5.48, 8.39], [2.95, 2.19, 9.69], [4.29, 3.17, 9.84], [0.4, 0.3, 10.07], [1.69, 2.77, 10.5], [-6.28, 6.08, 10.5], [5.82, 4.31, 10.79], [1.39, 1.03, 11.86], [-3.94, 7.81, 12.21], [4.03, 4.49, 12.21], [6.78, 5.02, 12.47], [-6.55, 7.39, 12.96], [4.16, 3.08, 12.98], [6.92, 5.12, 14.09], [1.1, 0.81, 14.11], [4.3, 3.18, 14.6], [-5.41, 5.66, 14.88], [1.55, 3.71, 14.88], [2.55, 1.89, 15.19], [5.31, 3.93, 16.29], [-7.17, 5.42, 16.6], [0.8, 2.1, 16.6], [3.55, 2.63, 16.89], [-2.65, 10.27, 17.38], [0.94, 0.69, 17.4], [3.69, 2.73, 18.5], [5.0, 3.7, 18.52], [1.08, 0.8, 19.01], [2.39, 3.28, 19.29], [-5.58, 6.6, 19.29], [6.45, 4.77, 19.6], [2.08, 1.54, 20.7], [-3.27, 8.31, 21.01], [4.7, 4.99, 21.01], [0.33, 0.24, 21.3], [-5.88, 7.89, 21.79], [4.84, 3.58, 21.81], [0.47, 0.35, 22.91], [1.77, 1.31, 22.93], [4.97, 3.69, 23.42], [-4.74, 6.17, 23.69], [2.21, 4.2, 23.7], [-6.18, 7.65, 24.04], [5.98, 4.44, 25.1], [-6.51, 5.92, 25.4], [1.48, 2.61, 25.53], [-5.12, 8.4, 25.73], [-9.13, 5.47, 26.15], [-7.81, 6.42, 26.26], [-5.11, 8.43, 27.35], [-3.8, 9.36, 27.71], [-7.6, 6.37, 27.86], [3.15, 4.0, 28.09], [-5.05, 6.98, 28.07], [-9.38, 5.27, 28.5], [-1.01, 3.33, 7.82], [-2.38, 4.77, 7.65], [-0.03, 1.6, 7.65], [-2.64, 2.13, 8.11], [0.55, 4.49, 8.47], [1.89, 5.48, 8.39], [-2.56, 2.19, 9.69], [-1.22, 3.17, 9.84], [2.02, 5.57, 10.07], [-3.82, 2.77, 10.5], [4.75, 6.08, 10.5], [0.31, 4.31, 10.79], [3.0, 6.3, 11.86], [-0.04, 2.54, 12.21], [-1.49, 4.49, 12.21], [1.27, 5.02, 12.47], [-2.65, 2.11, 12.96], [-1.35, 3.08, 12.98], [1.41, 5.12, 14.09], [2.71, 6.08, 14.11], [-1.21, 3.18, 14.6], [5.61, 5.66, 14.88], [-3.97, 3.71, 14.88], [-2.96, 1.89, 15.19], [-0.21, 3.93, 16.29], [3.85, 5.42, 16.6], [2.41, 7.37, 16.6], [-1.96, 2.63, 16.89], [1.25, 5.0, 17.38], [2.55, 5.96, 17.4], [-1.82, 2.73, 18.5], [-0.51, 3.7, 18.52], [2.69, 6.07, 19.01], [-3.12, 3.28, 19.29], [-1.68, 1.33, 19.29], [0.94, 4.77, 19.6], [3.69, 6.81, 20.7], [0.63, 3.03, 21.01], [-0.81, 4.99, 21.01], [1.94, 5.51, 21.3], [-1.98, 2.61, 21.79], [-0.68, 3.58, 21.81], [2.08, 5.62, 22.91], [3.38, 6.58, 22.93], [-0.53, 3.68, 23.42], [-0.85, 0.89, 23.7], [-3.29, 4.2, 23.69], [-2.3, 2.39, 24.04], [0.48, 4.42, 25.1], [4.54, 5.93, 25.54], [-4.04, 2.58, 25.4], [-1.26, 3.19, 25.74], [1.89, 5.48, 26.15], [3.18, 6.46, 26.26], [-1.23, 3.18, 27.36], [0.03, 4.16, 27.74], [3.19, 6.69, 27.87], [-2.61, 3.67, 28.07], [-0.78, 1.83, 28.08], [1.62, 5.3, 28.51], [-5.84, 3.84, 42.72], [-3.69, 5.43, 41.97], [-3.95, 2.8, 41.09], [-1.84, 4.35, 40.35], [-4.47, 4.86, 39.35], [2.4, 7.49, 38.51], [-2.61, 3.79, 37.66], [-5.22, 4.3, 36.79], [-3.1, 5.87, 35.91], [-3.36, 3.22, 35.06], [-5.97, 3.74, 34.16], [-3.83, 5.33, 33.33], [-4.08, 2.7, 32.46], [-2.09, 4.2, 31.4], [-4.67, 4.7, 30.69], [-6.54, 6.16, 29.66], [-1.11, 4.89, 42.72], [1.04, 6.49, 41.97], [0.79, 3.85, 41.09], [2.89, 5.41, 40.35], [0.26, 5.91, 39.35], [0.01, 3.28, 38.51], [2.12, 4.84, 37.66], [-0.49, 5.36, 36.79], [1.64, 6.92, 35.91], [1.36, 4.28, 35.08], [-1.25, 4.8, 34.16], [0.88, 6.39, 33.3], [0.59, 3.69, 32.53], [2.69, 5.65, 31.2], [0.11, 5.62, 30.78], [-1.11, 7.34, 29.52], [3.62, 5.95, 42.72], [-1.35, 2.27, 41.97], [5.52, 4.91, 41.09], [0.5, 1.19, 40.35], [-2.13, 1.69, 39.35], [4.74, 4.33, 38.51], [-0.27, 0.62, 37.66], [4.25, 6.41, 36.79], [-0.76, 2.71, 35.91], [6.1, 5.33, 35.08], [3.46, 5.85, 34.16], [-1.5, 2.16, 33.35], [5.31, 4.76, 32.54], [0.68, 0.92, 31.18], [-1.96, 1.42, 30.79], [-3.83, 2.48, 29.67], [1.23, 1.73, 42.72], [3.38, 3.32, 41.97], [-6.28, 5.96, 41.09], [-4.18, 7.52, 40.35], [2.6, 2.75, 39.35], [-7.06, 5.38, 38.51], [-4.95, 6.95, 37.66], [1.85, 2.19, 36.79], [3.98, 3.76, 35.91], [-5.71, 6.39, 35.06], [1.09, 1.6, 34.16], [3.23, 3.21, 33.35], [-6.41, 5.85, 32.47], [-4.4, 7.32, 31.41], [2.39, 2.98, 30.78], [-0.17, 3.13, 29.97], [-3.45, 8.06, 42.72], [-1.3, 9.65, 41.97], [-1.55, 7.01, 41.09], [0.55, 8.57, 40.35], [-2.08, 9.07, 39.35], [-2.33, 6.44, 38.51], [-0.22, 8.0, 37.66], [-2.83, 8.52, 36.79], [-7.83, 4.82, 35.91], [-0.98, 7.44, 35.02], [-3.58, 7.95, 34.16], [-1.44, 9.52, 33.3], [-1.75, 6.87, 32.37], [0.35, 8.43, 31.42], [-2.4, 9.01, 30.78], [4.55, 4.2, 29.97]], "largest_force_eV_per_A": 0.068}, "notes_on_the_results": {"warnings": ["The joined cell has rearranged, moving an atom of Nb in NbPd₃ by 1.7 Å, and another search could end elsewhere."]}, "run_times": ["structure search with the learned potential PET-MAD and D3 (260 atoms): 852 s on 16 vCPUs (Intel Xeon).", "r²SCAN+rVV10 potentials and edges of a bulk crystal in our DFT code (12 atoms): 7 s on 16 vCPUs (AMD EPYC).", "HSE06 band edges of a bulk crystal in our DFT code (12 atoms): 29 s on 16 vCPUs (Intel Xeon).", "r²SCAN+rVV10 relaxation of a slab in our DFT code, 7 runs (80 to 260 atoms): 83 to 3,781 s each on 16 vCPUs (AMD EPYC, Intel Xeon).", "r²SCAN+rVV10 single point of a slab in our DFT code, 3 runs (260 atoms): 639 to 870 s each on 60 vCPUs (AMD EPYC, Intel Xeon).", "r²SCAN+rVV10 single point of a slab in our DFT code, 4 runs (80 to 180 atoms): 120 to 318 s each on 16 vCPUs (AMD EPYC, Intel Xeon)."]}